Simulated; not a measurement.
{"formula": "K2ScP2S7", "space_group": "P-1", "property": "Bader charges", "method": {"name": "r²SCAN+rVV10, with Bader's analysis of the density", "program": "our DFT code", "known_error": "In our tests on over 100 crystals, our DFT code's and VASP's mean charges of an element differed by 0.01 e in the median, and by about 0.3 e at most, in perchlorates, where our DFT code's match a calculation with all the electrons."}, "notes": ["Sites are numbered by element in the order of the structure's list, and are given only where an element's atoms differ by 0.05 e or more.", "A Bader charge is not an oxidation state: in a salt it's usually smaller, and in an alloy it also counts how the atoms share the space.", "Our own script averages the atoms' charges, and gives any maximum of the density on a bond between two like atoms of a non-metal or metalloid to those atoms.", "The remaining notes are on the crystal's structure and ground state.", "The gap in r²SCAN+rVV10 is typically 20 to 30% too narrow, by our tests."], "caution": "The crystal's structure or ground state is in some doubt; see the notes after the results.", "values": {"mean_charges_e": {"K": 0.85, "Sc": 1.88, "P": 1.53, "S": -0.95}, "charges_of_unlike_sites_e": {"P1": 1.61, "P2": 1.44, "S1": -0.91, "S2": -0.95, "S3": -0.97, "S4": -0.95, "S5": -1.02, "S6": -0.9, "S7": -0.94}, "mean_basin_volumes_Å3": {"K": 21.9, "Sc": 10.6, "P": 10.4, "S": 30.6}}, "structure": {"cell": {"a": 6.434, "b": 8.708, "c": 11.736, "alpha": 79.66, "beta": 74.67, "gamma": 69.25}, "sites": [["K", "2i", 0.072, 0.1402, 0.3371], ["K", "2i", 0.1253, 0.2172, 0.9296], ["Sc", "2i", 0.3954, 0.5271, 0.3364], ["P", "2i", 0.307, 0.273, 0.5831], ["P", "2i", 0.4843, 0.6059, 0.9272], ["S", "2i", 0.0232, 0.2039, 0.6436], ["S", "2i", 0.2086, 0.4618, 0.1885], ["S", "2i", 0.2253, 0.5258, 0.5676], ["S", "2i", 0.2549, 0.5871, 0.8443], ["S", "2i", 0.3994, 0.8166, 0.9985], ["S", "2i", 0.4764, 0.2113, 0.4161], ["S", "2i", 0.4843, 0.8069, 0.2987]], "relaxed_in": "r²SCAN+rVV10", "starting_structure": "a guess, made by putting other elements into another crystal's structure, and relaxing or resizing it with learned potentials"}, "ground_state": {"method": "r²SCAN+rVV10", "program": "our DFT code", "energy_above_hull_meV_per_atom": 0, "magnetic_order": "none"}, "notes_on_the_results": {"notes": ["The remaining notes are on the crystal's structure and ground state.", "The crystal's relaxation moved far from the starting structure.", "The crystal's relaxation began in space group P1 with 24 atoms in the primitive cell, and ended within 0.03 Å of the higher symmetry of space group P-1."]}, "run_times": {"this_property": ["Our DFT code, r²SCAN+rVV10 single point with Bader charges (24 atoms, 80 k-points): 37 s on 16 vCPUs (Intel Xeon)."]}}